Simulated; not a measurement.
{"formula": "Th2Ga2Te", "space_group": "R-3m", "property": "Bader charges", "method": {"name": "r²SCAN+rVV10, with Bader's analysis of the density", "program": "our DFT code", "known_error": "In our tests on over 100 crystals, our DFT code's and VASP's mean charges of an element differed by 0.01 e in the median, and by about 0.3 e at most, in perchlorates, where our DFT code's match a calculation with all the electrons."}, "notes": ["A Bader charge is not an oxidation state: in a salt it's usually smaller, and in an alloy it also counts how the atoms share the space.", "Our own script averages the atoms' charges, and gives any maximum of the density on a bond between two like atoms of a non-metal or metalloid to those atoms.", "Electrons between the atoms, as in an electride, count as an atom's unless the density has a maximum there.", "The values leave out spin–orbit coupling."], "values": {"mean_charges_e": {"Th": 1.54, "Ga": -0.88, "Te": -1.32}, "mean_basin_volumes_Å3": {"Th": 25.8, "Ga": 20.5, "Te": 36.8}}, "structure": {"cell": {"a": 4.223, "c": 25.111}, "sites": [["Th", "6c", 0, 0, 0.4187], ["Ga", "6c", 0, 0, 0.1682], ["Te", "3a", 0, 0, 0]], "relaxed_in": "r²SCAN+rVV10", "starting_structure": "a guess, made by putting other elements into another crystal's structure, and relaxing or resizing it with learned potentials"}, "ground_state": {"method": "r²SCAN+rVV10", "program": "our DFT code", "energy_above_hull_meV_per_atom": 0, "magnetic_order": "none"}, "run_times": {"this_property": ["Our DFT code, r²SCAN+rVV10 single point with Bader charges (5 atoms, 722 k-points): 43 s on 4 vCPUs (Intel Xeon)."]}}